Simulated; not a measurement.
{"series": "Mg at the Σ5 (001) twist boundary of fcc metals", "what_changes": "the host", "about": "These values are gathered from the members' own records, and the series may have further members that aren't given here. A pair of members is compared in the methods that have both. The methods disagree on it if two put it in opposite orders, each by more than any stated margin, and it's otherwise too close to tell if one is within that margin. Signs are counted likewise. A percentage is null where the mean size is within the margin. Agreement between methods doesn't show that they're right.", "quantities": [{"quantity": "segregation energy, in eV: the guest's lowest form at the boundary less its lowest in the bulk, so negative where it's bound", "methods_and_checks": ["r²SCAN relaxations, from a learned potential's search, with the other methods as single points on those structures, scaled to their own lattices. They're at 0 K, with one guest in a small periodic cell. In our tests on 14 cases in metals, twice the area moved the lowest segregation energy by 0.04 eV on average (6% of the mean size, and at most 0.20 eV), and the change in the work of separation by 0.05 eV on average (5% of the mean size, and at most 0.39 eV). Harder searches on other potentials found a form over 0.05 eV lower, in the bulk or at the boundary, in none of 40 random cases, and on the faces in 1 of 40. This sort missed its lab check, of segregation energies in metals. Differences between guests' enthalpies in one metal were off by 0.43 eV, or 139% of their measured size. The median of three of our higher-energy boundaries stood for a polycrystal. Ours is the lowest site's energy at 0 K, while a measurement is made hot, and averages over many sites."], "members": [{"member": "Cu", "r²SCAN": -0.47, "PBEsol": -0.5, "RPBE": -0.41}, {"member": "Rh", "r²SCAN": -0.42, "PBEsol": -0.49, "RPBE": -0.44}, {"member": "Ir", "r²SCAN": -0.5, "PBEsol": -0.55, "RPBE": -0.53}], "agreement": {"margin": 0.05, "all methods": {"on_each_member's_sign": {"agree": 3, "disagree": 0}, "on_each_pair's_order": {"agree": 1, "disagree": 0, "too_close_to_tell": 2}}, "PBEsol against r²SCAN": {"on_each_member's_sign": {"agree": 3, "disagree": 0}, "on_each_pair's_order": {"agree": 1, "disagree": 0, "too_close_to_tell": 2}, "mean_difference": -0.05, "mean_absolute_difference_as_percent_of_the_mean_size": 10.8, "mean_absolute_difference_in_changes_between_members_as_percent_of_their_mean_size": 50.0}, "RPBE against r²SCAN": {"on_each_member's_sign": {"agree": 3, "disagree": 0}, "on_each_pair's_order": {"agree": 1, "disagree": 0, "too_close_to_tell": 2}, "mean_difference": 0.00333, "mean_absolute_difference_as_percent_of_the_mean_size": 7.9, "mean_absolute_difference_in_changes_between_members_as_percent_of_their_mean_size": 112.5}}}, {"quantity": "change in the ideal work of separation, in eV for each guest, when the boundary is parted into two free faces, with the guest in its lowest form on or just under either face", "methods_and_checks": ["r²SCAN relaxations, from a learned potential's search, with the other methods as single points on those structures, scaled to their own lattices. They're at 0 K, with one guest in a small periodic cell. In our tests on 14 cases in metals, twice the area moved the lowest segregation energy by 0.04 eV on average (6% of the mean size, and at most 0.20 eV), and the change in the work of separation by 0.05 eV on average (5% of the mean size, and at most 0.39 eV). Harder searches on other potentials found a form over 0.05 eV lower, in the bulk or at the boundary, in none of 40 random cases, and on the faces in 1 of 40. This sort passed its lab check, of the sign of a guest's effect on cohesion in metals. Most of those measurements are loose, and the size of the change is unchecked."], "members": [{"member": "Cu", "r²SCAN": -0.34, "PBEsol": -0.36, "RPBE": -0.11}, {"member": "Rh", "r²SCAN": -0.37, "PBEsol": -0.48, "RPBE": -0.22}, {"member": "Ir", "r²SCAN": -0.64, "PBEsol": -0.79, "RPBE": -0.43}], "agreement": {"margin": 0.05, "all methods": {"on_each_member's_sign": {"agree": 3, "disagree": 0}, "on_each_pair's_order": {"agree": 2, "disagree": 0, "too_close_to_tell": 1}}, "PBEsol against r²SCAN": {"on_each_member's_sign": {"agree": 3, "disagree": 0}, "on_each_pair's_order": {"agree": 2, "disagree": 0, "too_close_to_tell": 1}, "mean_difference": -0.0933, "mean_absolute_difference_as_percent_of_the_mean_size": 20.7, "mean_absolute_difference_in_changes_between_members_as_percent_of_their_mean_size": 43.3}, "RPBE against r²SCAN": {"on_each_member's_sign": {"agree": 3, "disagree": 0}, "on_each_pair's_order": {"agree": 2, "disagree": 0, "too_close_to_tell": 1}, "mean_difference": 0.197, "mean_absolute_difference_as_percent_of_the_mean_size": 43.7, "mean_absolute_difference_in_changes_between_members_as_percent_of_their_mean_size": 26.7}}}]}